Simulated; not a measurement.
{"formula": "YCu3Zn2", "space_group": "Cmmm", "property": "plasma frequency and Fermi velocity", "method": {"name": "r²SCAN", "program": "The DFT code and BoltzTraP2 26.3.1", "known_error": "In our tests on 28 metals, its plasma frequencies missed the measured ones by 13% in the median and were mostly too high, most of all in the magnets Fe and FeSn, at 1.7 and 2.6 times the measured."}, "notes": ["BoltzTraP2 interpolated the bands from 368 irreducible k-points. The sums over the Fermi surface are at 300 K, without spin–orbit coupling. The plasma frequency is Drude's, unscreened. All electrons are taken to have one mean free path λ, which isn't calculated. Correlations that make electrons heavier are left out."], "structure": {"cell": {"a": 5.092, "b": 8.726, "c": 4.125}, "sites": [["Y", "2a", 0, 0, 0], ["Cu", "2c", 0.5, 0, 0.5], ["Cu", "4i", 0, 0.3369, 0], ["Zn", "4f", 0.25, 0.25, 0.5]], "relaxed_in": "r²SCAN", "starting_structure": "a guess, made by putting other elements into another crystal's structure, and relaxing or resizing it with learned potentials"}, "values": {"plasma_frequency_eV": 5.83, "rms_fermi_velocity_1e5_m_per_s": 6.1, "resistivity_times_mean_free_path_1e-16_ohm_m2": 9.83, "lowest_plasma_frequency_eV": 5.39, "highest_plasma_frequency_eV": 6.61, "resistivity_times_mean_free_path_along_best_axis_1e-16_ohm_m2": 7.81, "resistivity_times_mean_free_path_along_worst_axis_1e-16_ohm_m2": 11.3}, "ground_state": {"method": "r²SCAN", "program": "dft", "energy_above_hull_meV_per_atom": 0, "magnetic_order": "none"}, "notes_on_the_results": {"notes": ["The plasma frequency is 6.61 eV along c, 5.42 along b and 5.39 along a, with a root mean square of 5.83. On their own k-mesh, these sums have 0.53 states per eV and atom at the Fermi level.", "The resistivity times λ is 7.81 × 10⁻¹⁶ Ω m² along c, 11.3 along a and 11.3 along b, with a harmonic mean of 9.83."]}, "run_times": {"this_property": ["r²SCAN single point with band energies, 2 runs (6 atoms, 504 k-points): 13 s (bands at 150 k-points) and 15 s (bands at 320 k-points) on 4 vCPUs (AMD EPYC).", "r²SCAN single point with band energies (6 atoms, 504 k-points, bands at 368 k-points): 10 s on 16 vCPUs (AMD EPYC).", "BoltzTraP2, band interpolation and Boltzmann transport, 2 runs (6 atoms, 4 bands): 14 s (150 irreducible k-points) and 18 s (368 irreducible k-points) on 4 vCPUs (Intel Xeon).", "Together these used 6.7 vCPU-minutes."]}}